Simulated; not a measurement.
{"material": "P-6m2 WN(10-12) on Pm-3m SrTiO₃(100)", "family": "metals on semiconductors and insulators", "design": {"substrate": "SrTiO3", "film": "WN", "fit": 1}, "method": "One abrupt interface between two stoichiometric slabs in vacuum, at 0 K, with the film strained to the substrate. Indices are on the axes of each space group's standard setting. Each crystal was relaxed beforehand in r²SCAN+rVV10 in VASP. The learned potential PET-MAD ranked its faces and endings, and with D3 chose the arrangement, and but for magnetic metals and some other magnets set the film's thinning and inner displacements and each slab's far face, which DFT holds as they are. r²SCAN+rVV10 in our DFT code (PAW, 480 eV, dipole correction) relaxed up to 6 Å on each side of the interface, and the same atoms of each slab alone, for up to three pairs of endings. The values are those of the pair with the highest work of separation less the cost of its two cuts, which is the potential's less what the bare slabs gain in DFT. Band edges are those of the unstrained bulk crystals in HSE06, plus any spin–orbit shift from r²SCAN in VASP, lined up by the atoms' potentials in each slab's middle, and followed to the interface along any field there.", "check_against_measurements": {"summary": "The barriers were compared with published measurements on 249 pairs, whatever face was measured and with a pair's two barriers related by its measured gap, and were 0.45 eV off for electrons and 0.53 for holes (root mean square), with the largest misses on wide gaps. Their differences between two substrates under one metal beat predicting none, though for electrons only narrowly without the gaps of over 5 eV, but those between two metals on one substrate didn't: they were 0.44 eV off against 0.38, though 70% of those measured at 0.2 eV or more had the right sign. The works were compared with those of 62 pairs, mostly from liquid drops on ceramics or glass and then raised by 28% (the median by which the solid metals' calculated surface energies exceed their liquids' measured surface tensions), and were 0.76 J/m² too high on average, most of all on nitrides, SiC and diamond, and their differences were worse than predicting none (1.04 against 0.54 J/m²). The dipole is unchecked. Where two metals' barriers were calculated to differ by 0.65 eV or more, the measured difference was typically a third of that, so a ranking of metals is the calculation's, and may not hold in real contacts. The 25 electron barriers that were calculated at 0.6 eV or less, with 1.5 eV or more for holes, were 0.5 eV too low on average. About a fifth of the library was added after this comparison: most of its magnets, ordered alloys and semimetals, every crystal of over 24 atoms, and those with Pr, Nd or a noble gas. Eleven electron barriers with those metals, seven of them Cr's, were then 0.77 eV off, or 0.43 without Cr on BN, which was 2.2 eV too low. Three more were stopped unfinished.", "properties": {"electron barrier": {"bar": "missed, with an error in a change of substrate of 0.63 eV, against a bar of 0.40 and 1.31 for predicting no change", "least_change_taken_as_resolved": "0.65 eV"}, "hole barrier": {"bar": "missed, with an error in a change of substrate of 0.80 eV, against a bar of 0.40 and 1.71 for predicting no change", "least_change_taken_as_resolved": "0.8 eV"}}, "failed": {"a barrier's change between two metals on one substrate": "an error of 0.44 eV, against a bar of 0.40 and 0.38 for predicting no change", "work of separation": "an error in a change of 1.04 J/m², against a bar of 0.45 and 0.54 for predicting no change"}}, "known_limit": "Against measurements of liquid metals on crystals with a gap, this method's works of separation did worse than predicting no change. They are those of ideal, clean faces, and can be many times the measured ones, above all on diamond, SiC and nitrides.", "warnings": ["Nothing tests how far the two crystals would react in time, or whether this interface could be grown. Other faces, endings or oxygen contents can give very different values."], "caution": "Some of these results are doubtful; see the notes after them.", "substrate": {"formula": "SrTiO3", "space_group": "Pm-3m", "lattice_lengths_A": [3.902, 3.902, 3.902], "face": "(100)", "cells_in_the_ending": 1, "outer_planes_before_relaxing": "TiO₂, SrO at 2.0 Å", "on_the_relaxed_bare_face": "each element's outermost atom lies at a depth of 0.0 Å for O, 0.1 Å for Ti and 1.8 Å for Sr", "hse06_gap_eV": 3.34, "r2scan_rvv10_gap_without_spin_orbit_coupling_eV": 2.27, "spin_orbit_coupling_included": true, "bare_ionisation_energy_eV": 7.15, "bare_electron_affinity_eV": 3.82}, "film": {"formula": "WN", "space_group": "P-6m2", "lattice_lengths_A": [2.845, 2.845, 2.888], "face": "(10-12)", "cells_in_the_ending": 1, "outer_planes_before_relaxing": "W, N at 0.8 Å, W at 1.2 Å, N at 2.1 Å", "on_the_relaxed_bare_face": "each element's outermost atom lies at a depth of 0.0 Å for W and 0.7 Å for N", "note": "The lattice lengths are the unstrained crystal's, and the bare levels the strained film's.", "bare_work_function_eV": 4.53}, "fit": "2 cells of WN(10-12) on 2 of SrTiO₃(100), with [10-1-1] along [011], in 30.5 Å² and 90 atoms; the film is strained by −3.0% and −3.4% in the plane and +3.6% along its normal", "values": {"electron_barrier_eV": 0.36, "hole_barrier_eV": 2.97, "work_of_separation_J_per_m2": 2.95, "shortest_distance_across_A": 1.95, "interface_dipole_eV": 0.35}, "standard_errors": {"electron_barrier_eV": 0.2, "hole_barrier_eV": 0.2, "interface_dipole_eV": 0.2}, "definitions": {"electron_barrier_eV": "The substrate's conduction edge less the Fermi level.", "hole_barrier_eV": "The Fermi level less the substrate's valence edge.", "work_of_separation_J_per_m2": "The energy to part the interface into two relaxed slabs, with the film still strained.", "shortest_distance_across_A": "The shortest distance between an atom of the substrate and one of the film.", "interface_dipole_eV": "How far joining raises the film's levels against the substrate's, from where a common vacuum level puts them.", "standard_errors": "Rough allowances for tied endings, a field in a slab, charge in r²SCAN's bands or a semimetal's gap on the k-mesh. They aren't statistical, and leave out the method's own error."}, "search": ["the learned potential PET-MAD, with D3's dispersion, relaxed 32 placings of 2 pairs of endings, and has a work of separation of 3.09 J/m² for this one", "SrTiO₃ ends, before relaxing and in one cell of its face, in TiO₂, SrO at 2.0 Å", "WN ends, before relaxing and in one cell of its face, in W, N at 0.8 Å, W at 1.2 Å, N at 2.1 Å"], "other_endings": ["in the same DFT with SrTiO₃ ending in SrO, TiO₂ at 2.0 Å, which ranks 1.19 J/m² behind: electron barrier 0.14 eV, hole barrier 3.19 eV, dipole +3.13 eV and work of separation 1.77 J/m², with a bare ionisation energy of 4.59 eV for SrTiO₃ and W–O nearest across (its joined cell's furthest atom, of W, moved 0.98 Å; less sure, for charge in r²SCAN's own bands and the start of a reaction or of mixing)"], "bonding": "shortest distance across 1.95 Å (W–O, the film's atom first); contacts within 1.17 times their covalent radii and 0.7 Å of both atoms' shortest: W–O 6.6 per nm² at 1.95 Å, W–Ti 3.3 per nm² at 3.31 Å", "structure": {"cell_A": [[3.902, 3.902, 0.0], [-3.902, 3.902, 0.0], [0.0, 0.0, 44.8]], "symbols": "Sr O Ti O O Sr O Ti O O Sr O Ti O O Sr O Ti O O Sr O Ti O O Sr O Ti O O Sr O Ti O O Sr O Ti O O Sr O Ti O O Sr O Ti O O N W N W N W N W N W N W N W N W N W N W N W N W N W N W N W N W N W N W N W N W", "substrate_atoms": 50, "positions_from_the_learned_potential_A": [[-3.9, 3.9, 6.79], [-1.95, 5.85, 6.58], [1.95, 1.95, 8.48], [-0.0, 1.95, 8.53], [-1.95, 3.9, 8.53], [-3.9, 3.9, 10.54], [-1.95, 5.85, 10.5], [1.95, 1.95, 12.43], [-0.0, 1.95, 12.43], [-1.95, 3.9, 12.43], [0.0, 0.0, 14.38], [1.95, 1.95, 14.38], [1.95, 1.95, 16.33], [-0.0, 1.95, 16.33], [-1.95, 3.9, 16.33], [0.0, 0.0, 18.28], [1.95, 1.95, 18.28], [1.95, 1.96, 20.22], [-0.0, 1.96, 20.3], [-1.96, 3.9, 20.3], [3.88, 3.88, 22.14], [2.06, 2.07, 22.19], [1.85, 1.86, 24.12], [-0.0, 1.94, 23.92], [-1.95, 3.9, 23.92], [0.0, 3.9, 6.79], [1.95, 5.85, 6.58], [-1.95, 1.95, 8.48], [-0.0, 5.85, 8.53], [1.95, 3.9, 8.53], [0.0, 3.9, 10.54], [1.95, 5.85, 10.5], [1.95, 5.85, 12.43], [-0.0, 5.85, 12.43], [1.95, 3.9, 12.43], [-0.0, 3.9, 14.38], [1.95, 5.85, 14.38], [1.95, 5.85, 16.33], [-0.0, 5.85, 16.33], [1.95, 3.9, 16.33], [-0.0, 3.9, 18.28], [1.95, 5.85, 18.28], [1.94, 5.85, 20.18], [0.0, 5.83, 20.18], [1.97, 3.9, 20.18], [0.02, 3.93, 22.14], [1.83, 5.73, 22.19], [-1.86, 2.05, 24.01], [0.01, 5.9, 24.22], [1.98, 3.91, 24.21], [-0.6, 5.28, 38.22], [1.5, 1.53, 37.48], [0.08, 0.1, 37.02], [2.04, 4.02, 36.38], [-1.39, 4.48, 35.83], [0.55, 0.57, 35.01], [3.01, 3.03, 34.68], [1.07, 3.04, 33.78], [-2.36, 3.51, 33.35], [3.5, 3.51, 32.48], [2.03, 2.05, 32.06], [0.09, 2.06, 31.2], [0.58, 6.45, 30.78], [2.53, 2.55, 29.93], [1.06, 1.08, 29.52], [-0.85, 1.1, 28.61], [-0.36, 5.51, 28.3], [1.6, 1.61, 27.38], [0.15, 0.16, 26.96], [1.99, 3.98, 26.16], [1.35, 3.33, 38.22], [-0.45, 3.48, 37.48], [-1.87, 2.05, 37.02], [0.09, 5.97, 36.38], [0.56, 2.53, 35.83], [-1.4, 2.53, 35.01], [1.06, 4.98, 34.68], [-0.88, 4.99, 33.78], [-0.41, 1.56, 33.35], [1.55, 5.47, 32.48], [0.08, 4.0, 32.06], [-1.86, 4.01, 31.2], [2.53, 4.5, 30.78], [0.58, 4.5, 29.92], [-0.89, 3.03, 29.53], [-2.81, 3.06, 28.61], [1.59, 3.55, 28.3], [-0.34, 3.58, 27.38], [-1.77, 2.14, 26.95], [0.07, 5.9, 26.16]], "relaxed_positions_A": [[-3.9, 3.9, 6.79], [-1.95, 5.85, 6.58], [1.95, 1.95, 8.48], [-0.0, 1.95, 8.53], [-1.95, 3.9, 8.53], [-3.9, 3.9, 10.54], [-1.95, 5.85, 10.5], [1.95, 1.95, 12.43], [0.0, 1.95, 12.43], [-1.95, 3.9, 12.43], [0.0, 0.0, 14.38], [1.95, 1.95, 14.38], [1.95, 1.95, 16.33], [0.0, 1.95, 16.33], [-1.95, 3.9, 16.33], [0.0, 0.0, 18.28], [1.95, 1.95, 18.28], [1.96, 1.96, 20.23], [-0.0, 1.96, 20.29], [-1.96, 3.9, 20.29], [3.88, 3.88, 22.15], [2.06, 2.07, 22.19], [1.86, 1.86, 24.11], [-0.0, 1.93, 23.94], [-1.96, 3.9, 23.94], [0.0, 3.9, 6.79], [1.95, 5.85, 6.58], [-1.95, 1.95, 8.48], [-0.0, 5.85, 8.53], [1.95, 3.9, 8.53], [0.0, 3.9, 10.54], [1.95, 5.85, 10.5], [1.95, 5.85, 12.43], [0.0, 5.85, 12.43], [1.95, 3.9, 12.43], [0.0, 3.9, 14.38], [1.95, 5.85, 14.38], [1.95, 5.85, 16.33], [0.0, 5.85, 16.33], [1.95, 3.9, 16.33], [0.0, 3.9, 18.28], [1.95, 5.85, 18.28], [1.94, 5.85, 20.22], [-0.0, 5.84, 20.18], [1.96, 3.9, 20.18], [0.02, 3.92, 22.15], [1.83, 5.73, 22.17], [-1.87, 2.04, 24.05], [-0.0, 5.88, 24.22], [1.97, 3.9, 24.22], [-0.56, 5.31, 38.26], [1.54, 1.56, 37.53], [0.12, 0.14, 37.07], [2.08, 4.05, 36.43], [-1.35, 4.52, 35.88], [0.59, 0.61, 35.06], [3.05, 3.06, 34.73], [1.11, 3.07, 33.82], [-2.32, 3.55, 33.4], [3.54, 3.55, 32.53], [2.07, 2.08, 32.11], [0.13, 2.09, 31.23], [0.6, 6.47, 30.78], [2.55, 2.56, 29.97], [1.09, 1.1, 29.5], [-0.84, 1.12, 28.64], [-0.36, 5.51, 28.27], [1.61, 1.62, 27.4], [0.16, 0.17, 26.99], [2.03, 4.02, 26.17], [1.39, 3.36, 38.26], [-0.41, 3.51, 37.53], [-1.83, 2.09, 37.07], [0.13, 6.0, 36.43], [0.6, 2.57, 35.88], [-1.36, 2.56, 35.06], [1.1, 5.01, 34.73], [-0.84, 5.02, 33.82], [-0.37, 1.6, 33.4], [1.59, 5.5, 32.53], [0.12, 4.03, 32.11], [-1.83, 4.04, 31.23], [2.55, 4.52, 30.78], [0.6, 4.51, 29.95], [-0.87, 3.04, 29.53], [-2.8, 3.08, 28.64], [1.59, 3.56, 28.27], [-0.33, 3.59, 27.42], [-1.75, 2.16, 27.0], [0.11, 5.94, 26.17]], "largest_force_eV_per_A": 0.067}, "notes_on_the_results": {"warnings": ["The Fermi level has reached r²SCAN's own conduction band, whose carriers hold it back, so the barriers are less sure. The edges are read just behind the relaxed atoms."]}, "run_times": ["structure search with the learned potential PET-MAD and D3 (90 atoms): 213 s on 16 vCPUs (AMD EPYC).", "r²SCAN+rVV10 potentials and edges of a bulk crystal in our DFT code (5 atoms): 4 s on 16 vCPUs (AMD EPYC).", "HSE06 band edges of a bulk crystal in our DFT code (5 atoms): 5 s on 16 vCPUs (Intel Xeon).", "r²SCAN+rVV10 relaxation of a slab in our DFT code, 5 runs (40 to 90 atoms): 62 to 497 s each on 16 vCPUs (AMD EPYC).", "r²SCAN+rVV10 single point of a slab in our DFT code, 5 runs (40 to 90 atoms): 37 to 225 s each on 16 vCPUs (AMD EPYC, Intel Xeon)."]}